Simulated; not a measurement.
{"formula": "NaRaSb", "space_group": "P-62m", "property": "band gap", "method": {"name": "HSE06, without phonons or spin–orbit coupling, but for the values that name the coupling", "program": "dft", "known_error": "In our tests on 150 semiconductors to which it gave 1 to 4 eV, HSE06 missed the measured gap by 0.3 eV on average, and was up to about 1 eV too narrow in ionic ones."}, "notes": ["The change that spin–orbit coupling makes to the gap is from HSE06 made self-consistent with it.", "In our tests on 16 gaps under 4 eV, HSE06 with the coupling was 0.2 eV narrower than measured on average, and it can be 1 eV narrower in an ionic crystal.", "The remaining notes are on the crystal's structure and ground state.", "Nearly all the compounds of Ra from which the hull is built are copies of like elements' compounds, so a missing competing phase is likelier than usual."], "values": {"band_gap_eV": 1.23, "gap_type": "direct", "valence_top_at": "Γ", "conduction_bottom_at": "Γ", "least_direct_gap_eV": 1.23, "band_gap_with_spin_orbit_eV": 1.09, "least_direct_gap_with_spin_orbit_eV": 1.09}, "structure": {"cell": {"a": 8.648, "c": 5.162}, "sites": [["Na", "3f", 0.24, 0, 0], ["Ra", "3g", 0.582, 0, 0.5], ["Sb", "1b", 0, 0, 0.5], ["Sb", "2c", "1/3", "2/3", 0]], "relaxed_in": "r²SCAN+rVV10", "starting_structure": "a guess, made by putting other elements into another crystal's structure, with its cell estimated from like compounds, by learned potentials and a fit to DFT's volumes"}, "ground_state": {"method": "r²SCAN+rVV10", "program": "dft", "energy_above_hull_meV_per_atom": 0, "band_gap_eV": 1.15, "band_gap_with_spin_orbit_eV": 1.05, "magnetic_order": "none"}, "run_times": {"this_property": ["HSE06 single point with band energies (9 atoms, 96 k-points, bands at 2 k-points): 1.8 min on 32 vCPUs (Intel Xeon).", "HSE06 single point (9 atoms, 16 k-points): 36 s on 16 vCPUs (Intel Xeon).", "HSE06+SOC single point (9 atoms, 16 k-points): 6.3 min on 32 vCPUs (Intel Xeon).", "Together these used 4.5 vCPU-hours."]}}